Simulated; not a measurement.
{"series": "Pairs of W on a site of In with a defect on a site of Zn in crystalline InGaZnO4 with Ga and Zn ordered, at the charge 0", "what_changes": "the partner", "about": "These values are gathered from the members' own records, and the series may have further members that aren't given here. A pair of members is compared in the methods that have both. The methods disagree on it if two put it in opposite orders, each by more than any stated margin, and it's otherwise too close to tell if one is within that margin. Signs are counted likewise. A percentage is null where the mean size is within the margin. Agreement between methods doesn't show that they're right.", "quantities": [{"quantity": "the relaxation volume, in Å³", "methods_and_checks": ["Plane-wave PAW DFT, from supercells' stresses, with each method on its own lattice. Against measurements, and as a share of their mean size, HSE06 missed the volumes of 12 dopants in Si, Ge, GaAs and diamond by 20% on average, the pressure shifts of 16 levels in Si, Ge, GaAs and InP by 19%, and the traceless dipoles of 6 defects in Si and diamond by 26%, with every clear sign right. Most of those levels' shifts are largely the band's own. No other host was checked, and so no oxide or nitride."], "members": [{"member": "Li on a site of Zn", "HSE06": -5.0, "DD-r²SCAN": -4.8, "r²SCAN": -4.9}, {"member": "a vacancy of Zn", "HSE06": -3.2, "DD-r²SCAN": -3.9, "r²SCAN": -4.2, "HSEsol": -4.3}], "agreement": {"margin": 0.7, "all methods": {"on_each_member's_sign": {"agree": 2, "disagree": 0}, "on_each_pair's_order": {"agree": 0, "disagree": 0, "too_close_to_tell": 1}}, "DD-r²SCAN against HSE06": {"on_each_member's_sign": {"agree": 2, "disagree": 0}, "on_each_pair's_order": {"agree": 1, "disagree": 0}, "mean_difference": -0.25, "mean_absolute_difference_as_percent_of_the_mean_size": 11.0, "mean_absolute_difference_in_changes_between_members_as_percent_of_their_mean_size": 50.0}, "r²SCAN against HSE06": {"on_each_member's_sign": {"agree": 2, "disagree": 0}, "on_each_pair's_order": {"agree": 0, "disagree": 0, "too_close_to_tell": 1}, "mean_difference": -0.45, "mean_absolute_difference_as_percent_of_the_mean_size": 13.4, "mean_absolute_difference_in_changes_between_members_as_percent_of_their_mean_size": 61.1}}}]}